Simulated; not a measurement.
{"formula": "Na8ZrSi6O18", "space_group": "R-3m", "property": "effective masses", "method": {"name": "r²SCAN without spin–orbit coupling or phonons, as the bare bands' conductivity masses, averaged over each edge's carriers at 300 K", "program": "The DFT code and BoltzTraP2 26.3.1", "known_error": "We have no test on bands as narrow as its holes', whose masses depend strongly on the functional, and whose real carriers often hop as small polarons, while in our tests the electrons' masses of 12 semiconductors were 8% off HSE06's."}, "notes": ["A carrier's mass is the harmonic mean over directions.", "The distance to the next band is the least at one k-point, among the states within 0.1 eV of the edge.", "The remaining notes are on the crystal's structure and ground state.", "The gap in r²SCAN is typically 20 to 30% too narrow, by our tests."], "structure": {"cell": {"a": 10.298, "c": 13.2}, "sites": [["Na", "6c", 0, 0, 0.2452], ["Na", "9d", 0.5, 0, 0.5], ["Na", "9e", 0.5, 0, 0], ["Zr", "3a", 0, 0, 0], ["Si", "18h", 0.151, 0.849, 0.5686], ["O", "18g", 0.256, 0, 0.5], ["O", "18h", 0.0915, 0.9085, 0.0986], ["O", "18h", 0.112, 0.888, 0.6759]], "relaxed_in": "r²SCAN", "starting_structure": "a guess, made by putting other elements into another crystal's structure, and relaxing or resizing it with learned potentials"}, "values": {"electron_mass_mₑ": 0.54, "electron_masses_by_direction_mₑ": {"in the ab plane": 0.57, "along c": 0.5}, "electron_density_of_states_mass_mₑ": 0.53, "effective_density_of_conduction_states_at_300_K_per_cm3": 9.7e+18, "conduction_bottom_at": "Γ", "distance_to_the_next_conduction_band_eV": 0.41, "hole_mass_mₑ": 13, "hole_masses_by_direction_mₑ": {"in the ab plane": 12, "along c": 18}, "hole_density_of_states_mass_mₑ": 21, "effective_density_of_valence_states_at_300_K_per_cm3": 2.4e+21, "valence_top_at": "Γ", "distance_to_the_next_valence_band_eV": 0.0}, "ground_state": {"method": "r²SCAN", "program": "dft", "energy_above_hull_meV_per_atom": 0, "magnetic_order": "none"}, "notes_on_the_results": {"notes": ["Two bands meet at the valence top, to within 5 meV."]}, "run_times": {"this_property": ["r²SCAN single point with band energies, 5 runs (33 atoms, 3×3×3 k-mesh): from 13 s (bands at 23 k-points) to 57 s (bands at 320 k-points) on 16 vCPUs (Intel Xeon), summing to 2.6 min.", "BoltzTraP2, band interpolation and Boltzmann transport (33 atoms, 10 bands, 345 irreducible k-points): 5 s on 4 vCPUs (AMD EPYC).", "Together these used 42 vCPU-minutes."]}}